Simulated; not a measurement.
{"material": "I4mm BaSrTi₂O₆(100) [perovskite (110)] on Ia-3 Gd₂O₃(110)", "family": "junctions of semiconductors and insulators", "design": {"substrate": "Gd2O3", "film": "BaSrTi2O6", "fit": 1}, "method": "One abrupt interface between two stoichiometric slabs in vacuum, at 0 K, with the film strained to the substrate. The bulk runs that line the slabs up are on that build too, but HSE06's edges are from an earlier one, and keep the places that they have there against the middle of r²SCAN+rVV10's gap. Indices are on the axes of each space group's standard setting. Each crystal was relaxed beforehand in r²SCAN+rVV10 in VASP. The learned potential PET-MAD ranked its faces and endings, and with D3 chose the arrangement, and but for magnetic metals and some other magnets set the film's thinning and inner displacements and each slab's far face, which DFT at first holds as they are. On earlier builds of our DFT code (PAW, 480 eV, dipole correction), r²SCAN+rVV10 first relaxed up to 6 Å on each side of the interface, and the same atoms of each slab alone, for up to three pairs of endings. The reported pair is the one that then had the highest work of separation less the cost of its two cuts, which is the potential's less what the bare slabs gain in DFT. Our DFT code's own optimiser moved every atom of the film, in the joined cell and alone, and the substrate's outer layers in the joined cell. The bare substrate stayed as it was. Band edges are those of the unstrained bulk crystals in HSE06, plus any spin–orbit shift, lined up by the atoms' potentials in each slab's middle, and followed to the interface along any field there. The spin–orbit shifts of Gd₂O₃ and BaSrTi₂O₆ are from r²SCAN in VASP.", "check_against_measurements": {"summary": "The valence offsets were compared with published measurements on 103 pairs, whatever face was measured, and the conduction offsets on 40, many of them derived from measured gaps. They were 0.91 and 0.93 eV off (root mean square). Half of the valence offsets were within 0.38 eV, but 19 missed by over 1 eV, and the worst by 3.9 eV. Sorted afterwards, those with a face that is said to be made neutral by a partly filled plane, or with a warning of a field, did no better than predicting no change, and those with a gap of over 6 eV were about 1.2 eV off. The work and the dipole are unchecked. About a fifth of the library was added after this comparison: most of its magnets, ordered alloys and semimetals, every crystal of over 24 atoms, and those with Pr, Nd or a noble gas.", "properties": {"valence offset": {"bar": "missed, with a mean error in a change of 0.92 eV, against a bar of 0.35 and 1.76 for predicting no change", "least_change_taken_as_resolved": "0.95 eV"}, "conduction offset": {"bar": "missed, with a mean error in a change of 0.70 eV, against a bar of 0.35 and 1.42 for predicting no change", "least_change_taken_as_resolved": "0.95 eV"}}}, "known_limit": "Our DFT code often warns that a k-mesh, which is shifted off Γ, lacks the crystal's symmetry. For 107 bulk crystals with that warning, the HSE06 gaps were within 0.1 eV of VASP's. Its effect on the slabs is untested.", "warnings": ["Only those faces of Gd₂O₃ that have small cells were tried, so it may have one of lower energy.", "BaSrTi₂O₆ is a small ordered cell, which stands for a crystal whose mixed atoms are usually disordered. Its gap and band edges may differ from a random one's by a few tenths of an eV.", "Nothing tests how far the two crystals would react in time, or whether this interface could be grown. Other faces, endings or oxygen contents can give very different values."], "caution": "Some of these results are doubtful; see the notes after them.", "substrate": {"formula": "Gd2O3", "space_group": "Ia-3", "lattice_lengths_A": [10.717, 10.717, 10.717], "face": "(110)", "cells_in_the_ending": 1, "outer_planes_before_relaxing": "Gd₃O₃, GdO₃ at 0.4 Å, GdO₃ at 1.9 Å, Gd₃O₂ at 2.2 Å", "on_the_relaxed_bare_face": "each element's outermost atom lies at a depth of 0.0 Å for O and 0.0 Å for Gd", "hse06_gap_eV": 5.39, "r2scan_rvv10_gap_without_spin_orbit_coupling_eV": 4.32, "spin_orbit_coupling_included": true, "bare_ionisation_energy_eV": 5.7, "bare_electron_affinity_eV": 0.3}, "film": {"formula": "BaSrTi2O6", "space_group": "I4mm", "lattice_lengths_A": [5.577, 5.577, 7.928], "face": "(100)", "cells_in_the_ending": 1, "outer_planes_before_relaxing": "O₂, BaSrTi₂O₂ at 1.4 Å, O₄ at 2.8 Å (the cut goes through a plane of O₄, and leaves it partly filled, with O₂)", "on_the_relaxed_bare_face": "each element's outermost atom lies at a depth of 0.0 Å for O, 0.8 Å for Ba, 1.2 Å for Ti and 1.3 Å for Sr", "note": "The lattice lengths are the unstrained crystal's, and the bare levels the strained film's.", "hse06_gap_eV": 3.31, "r2scan_rvv10_gap_without_spin_orbit_coupling_eV": 2.23, "spin_orbit_coupling_included": true, "bare_ionisation_energy_eV": 7.19, "bare_electron_affinity_eV": 3.89}, "fit": "2 cells of BaSrTi₂O₆(100) on 1 of Gd₂O₃(110), with [011] along [1-1-1], in 81.2 Å² and 240 atoms; the film is strained by −3.9% and −4.4% in the plane, and started at +2.9% along its normal", "values": {"valence_offset_eV": -0.18, "conduction_offset_eV": -2.27, "work_of_separation_J_per_m2": 1.48, "shortest_distance_across_A": 2.26, "interface_dipole_eV": 1.32, "alignment": "staggered (type II), with the lower conduction edge in BaSrTi₂O₆ and the higher valence edge in Gd₂O₃"}, "standard_errors": {}, "definitions": {"valence_offset_eV": "The film's valence edge less the substrate's.", "conduction_offset_eV": "The film's conduction edge less the substrate's.", "work_of_separation_J_per_m2": "The energy to part the interface into two relaxed slabs, with the film still strained.", "shortest_distance_across_A": "The shortest distance between an atom of the substrate and one of the film.", "interface_dipole_eV": "How far joining raises the film's levels against the substrate's, from where a common vacuum level puts them."}, "search": ["the learned potential PET-MAD, with D3's dispersion, relaxed 64 placings of 2 pairs of endings, and has a work of separation of 1.59 J/m² for this one", "Gd₂O₃ ends, before relaxing and in one cell of its face, in Gd₃O₃, GdO₃ at 0.4 Å, GdO₃ at 1.9 Å, Gd₃O₂ at 2.2 Å", "BaSrTi₂O₆ ends, before relaxing and in one cell of its face, in O₂, BaSrTi₂O₂ at 1.4 Å, O₄ at 2.8 Å (the cut goes through a plane of O₄, and leaves it partly filled, with O₂)", "BaSrTi₂O₆'s indices are on its ordered cell's axes, and its (100) is the (110) face of its parent perovskite", "the potential has no spin, and was given Y in place of Gd"], "other_endings": ["ranked 0.21 J/m² behind, while the films were nearly rigid, was the pair with Gd₂O₃ ending in GdO₃, Gd₃O₂ at 0.4 Å, O at 0.6 Å, Gd₃O₃ at 2.1 Å", "only the first pair of endings had its film freed, so the others' values aren't given"], "bonding": "shortest distance across 2.26 Å (O–Gd, the film's atom first); contacts within 1.17 times their covalent radii and 0.7 Å of both atoms' shortest: O–Gd 6.2 per nm² at 2.26–2.61 Å, Sr–O 3.7 per nm² at 2.42–2.54 Å, Ba–O 3.7 per nm² at 2.62–2.91 Å", "structure": {"cell_A": [[9.281, 0.0, 0.0], [-3.094, 8.75, 0.0], [0.0, 0.0, 51.84]], "symbols": "O Gd O O Gd Gd O O Gd O Gd O O O Gd Gd O O O Gd O Gd O O Gd Gd O O Gd O Gd O O O Gd Gd O O O Gd O Gd O O Gd Gd O O Gd O Gd O O O Gd Gd O O O Gd O Gd O O Gd Gd O O Gd O Gd O O O Gd Gd O O O Gd O Gd O O Gd Gd O O Gd O Gd O O O Gd Gd O O O Gd O O Ba Sr Ti Ti O O O O O O Ba Sr Ti Ti O O O O O O Ba Sr Ti Ti O O O O O O Ba Sr Ti Ti O O O O O O Ba Sr Ti Ti O O O O O O Ba Sr Ti Ti O O O O O O Ba Sr Ti Ti O O O O O O Ba Sr Ti Ti O O O O O O Ba Sr Ti Ti O O O O O O Ba Sr Ti Ti O O O O O O Ba Sr Ti Ti O O O O O O Ba Sr Ti Ti O O O O O O Ba Sr Ti Ti O O O O O O Ba Sr Ti Ti O O O O", "substrate_atoms": 100, "positions_from_the_learned_potential_A": [[0.88, 4.3, 6.55], [4.34, 0.21, 6.75], [3.85, 2.33, 6.61], [6.72, 5.98, 6.78], [1.56, 2.26, 6.92], [4.66, 6.6, 6.94], [2.48, 7.08, 6.83], [-0.64, 2.02, 7.12], [-1.24, 4.23, 7.08], [2.29, 0.02, 7.15], [1.75, 5.41, 8.24], [5.31, 7.93, 8.46], [5.32, 0.85, 8.53], [4.09, 5.29, 8.52], [4.47, 3.04, 8.62], [-1.75, 7.35, 8.53], [6.68, 3.42, 8.75], [2.13, 3.16, 8.82], [-0.47, 5.47, 8.77], [7.56, 1.28, 8.85], [-0.74, 8.64, 10.17], [4.43, 6.73, 10.29], [2.1, 6.54, 10.25], [-0.47, 2.34, 10.42], [-1.54, 4.38, 10.51], [4.63, 0.0, 10.52], [6.66, 6.42, 10.57], [4.1, 2.22, 10.74], [1.75, 2.04, 10.73], [6.93, 0.08, 10.82], [-1.35, 7.52, 12.11], [6.68, 3.27, 12.18], [4.1, 5.64, 12.19], [-0.49, 5.32, 12.27], [1.74, 5.74, 12.34], [7.93, 1.37, 12.34], [2.08, 3.5, 12.42], [0.86, 7.94, 12.5], [0.86, 0.82, 12.51], [4.45, 3.42, 12.58], [3.95, 8.74, 13.92], [7.54, 4.51, 14.0], [-2.35, 6.8, 14.01], [3.83, 1.87, 14.14], [4.64, 6.56, 14.24], [1.55, 2.19, 14.24], [-0.74, 2.5, 14.33], [2.35, 6.32, 14.46], [1.74, 8.61, 14.48], [5.33, 4.38, 14.56], [7.93, 0.96, 15.89], [2.24, 3.55, 15.97], [-0.86, 5.19, 15.98], [1.01, 0.88, 16.06], [-1.74, 7.38, 16.13], [4.45, 3.01, 16.13], [0.49, 7.81, 16.2], [5.18, 7.49, 16.29], [5.7, 1.11, 16.3], [1.35, 5.61, 16.37], [5.45, 4.3, 17.71], [1.35, 2.32, 17.79], [8.27, 2.14, 17.8], [2.6, 6.7, 17.93], [4.64, 0.0, 18.03], [-1.55, 4.38, 18.03], [3.58, 2.05, 18.12], [-2.08, 6.61, 18.25], [4.83, 6.43, 18.26], [0.74, 4.45, 18.35], [4.84, 3.14, 19.65], [0.47, 7.66, 19.71], [1.01, 1.26, 19.72], [5.71, 0.94, 19.81], [7.93, 1.37, 19.86], [1.75, 5.75, 19.88], [5.19, 7.89, 19.93], [7.05, 3.56, 20.03], [3.96, 5.19, 20.02], [-1.75, 7.82, 20.08], [0.9, 4.34, 21.41], [4.45, 0.12, 21.55], [3.8, 2.36, 21.47], [6.91, 6.26, 21.63], [1.56, 2.2, 21.79], [4.61, 6.56, 21.76], [2.36, 6.88, 21.8], [8.56, 1.98, 21.93], [-1.33, 4.26, 22.0], [2.23, 0.01, 22.14], [1.78, 5.3, 23.34], [5.3, 7.93, 23.44], [5.39, 0.8, 23.45], [4.11, 5.15, 23.37], [4.47, 2.97, 23.52], [-1.79, 7.33, 23.47], [6.69, 3.41, 23.61], [2.08, 3.11, 23.77], [-0.44, 5.58, 23.65], [7.51, 1.25, 23.66], [2.5, 0.26, 45.29], [4.15, 8.51, 45.29], [-1.32, 4.39, 44.48], [1.78, 2.2, 44.02], [7.82, 0.91, 44.08], [-1.18, 7.87, 44.08], [6.42, 2.2, 44.4], [0.24, 0.04, 44.02], [7.15, 0.15, 42.59], [-0.54, 2.34, 42.81], [-0.48, 8.62, 42.59], [-2.11, 6.46, 42.82], [0.23, 0.01, 41.25], [6.41, 2.2, 41.21], [3.37, 1.12, 41.3], [0.16, 3.25, 41.31], [1.78, 2.21, 41.35], [-1.29, 4.43, 41.2], [2.57, 0.01, 39.86], [-2.1, 6.6, 39.82], [7.21, 0.01, 39.82], [-0.56, 2.22, 39.86], [-1.33, 4.38, 38.42], [1.76, 2.19, 38.42], [7.93, 1.08, 38.43], [-1.36, 7.64, 38.43], [6.43, 2.21, 38.4], [0.27, 0.08, 38.41], [7.21, 0.01, 36.99], [-0.55, 2.22, 36.95], [2.57, 0.01, 36.95], [-2.1, 6.6, 36.99], [0.22, 0.01, 35.55], [6.4, 2.19, 35.55], [3.29, 1.08, 35.56], [0.19, 3.27, 35.56], [1.79, 2.21, 35.53], [-1.27, 4.45, 35.54], [2.57, 0.01, 34.12], [-2.1, 6.6, 34.09], [7.21, 0.01, 34.08], [-0.56, 2.22, 34.12], [-1.33, 4.38, 32.68], [1.76, 2.19, 32.68], [7.93, 1.08, 32.69], [-1.36, 7.64, 32.69], [6.43, 2.21, 32.66], [0.27, 0.08, 32.67], [7.26, 0.02, 31.23], [-0.5, 2.25, 31.25], [-0.48, 8.74, 31.2], [-2.13, 6.6, 31.3], [0.25, 0.01, 29.86], [6.38, 2.28, 29.94], [3.32, 1.02, 29.75], [0.16, 3.22, 29.74], [1.78, 2.19, 29.76], [-1.24, 4.47, 29.84], [-0.29, 8.64, 28.45], [-2.09, 6.65, 28.51], [4.23, 8.43, 26.74], [8.47, 2.04, 28.61], [-1.32, 4.45, 25.9], [1.83, 2.47, 26.15], [8.18, 1.22, 26.91], [-1.47, 7.57, 27.13], [6.5, 2.29, 26.84], [0.73, 0.46, 27.08], [-0.53, 2.0, 25.36], [-2.26, 6.86, 25.63], [5.6, 4.64, 45.29], [1.05, 4.13, 45.29], [4.87, 0.02, 44.48], [4.88, 6.58, 44.02], [1.64, 5.28, 44.08], [5.01, 3.49, 44.08], [0.23, 6.58, 44.4], [3.33, 4.41, 44.02], [0.96, 4.53, 42.59], [2.55, 6.72, 42.81], [5.71, 4.25, 42.59], [4.08, 2.09, 42.82], [3.32, 4.39, 41.25], [0.23, 6.58, 41.21], [6.47, 5.49, 41.3], [3.26, 7.63, 41.31], [4.87, 6.58, 41.35], [4.9, 0.06, 41.2], [5.66, 4.38, 39.86], [4.09, 2.22, 39.82], [1.02, 4.39, 39.82], [2.54, 6.6, 39.86], [4.86, 0.01, 38.42], [4.86, 6.57, 38.42], [1.74, 5.45, 38.43], [4.83, 3.27, 38.43], [0.24, 6.59, 38.4], [3.37, 4.45, 38.41], [1.02, 4.38, 36.99], [2.54, 6.6, 36.95], [5.66, 4.39, 36.95], [4.08, 2.22, 36.99], [3.31, 4.38, 35.55], [0.22, 6.57, 35.55], [6.38, 5.45, 35.56], [3.28, 7.64, 35.56], [4.88, 6.59, 35.53], [4.91, 0.08, 35.54], [5.66, 4.38, 34.12], [4.09, 2.22, 34.09], [1.02, 4.39, 34.08], [2.54, 6.6, 34.12], [4.86, 0.01, 32.68], [4.86, 6.57, 32.68], [1.74, 5.45, 32.69], [4.83, 3.27, 32.69], [0.24, 6.59, 32.66], [3.37, 4.45, 32.67], [1.06, 4.43, 31.19], [2.54, 6.62, 31.26], [5.64, 4.41, 31.2], [4.08, 2.24, 31.29], [3.3, 4.35, 29.8], [0.14, 6.55, 29.87], [6.37, 5.43, 29.75], [3.25, 7.59, 29.94], [4.83, 6.64, 29.75], [5.11, 0.21, 29.78], [5.78, 4.37, 28.38], [4.14, 2.22, 28.41], [0.93, 4.19, 27.92], [2.37, 6.67, 28.48], [4.86, 0.01, 26.32], [4.61, 6.43, 25.41], [1.83, 5.61, 27.1], [4.86, 3.2, 27.12], [0.13, 6.61, 26.91], [3.5, 4.58, 26.96], [2.15, 6.21, 25.39], [4.15, 2.37, 25.63]], "relaxed_positions_A": [[0.88, 4.3, 6.55], [4.34, 0.21, 6.75], [3.85, 2.33, 6.61], [6.72, 5.98, 6.78], [1.56, 2.26, 6.92], [4.66, 6.6, 6.94], [2.48, 7.08, 6.83], [-0.64, 2.02, 7.12], [-1.24, 4.23, 7.08], [2.29, 0.02, 7.15], [1.75, 5.41, 8.24], [5.31, 7.93, 8.46], [5.32, 0.85, 8.53], [4.09, 5.29, 8.52], [4.47, 3.04, 8.62], [-1.75, 7.35, 8.53], [6.68, 3.42, 8.75], [2.13, 3.16, 8.82], [-0.47, 5.47, 8.77], [7.56, 1.28, 8.85], [-0.74, 8.64, 10.17], [4.43, 6.73, 10.29], [2.1, 6.54, 10.25], [-0.47, 2.34, 10.42], [-1.54, 4.38, 10.51], [4.63, 0.0, 10.52], [6.66, 6.42, 10.57], [4.1, 2.22, 10.74], [1.75, 2.04, 10.73], [6.93, 0.08, 10.82], [-1.35, 7.52, 12.11], [6.68, 3.27, 12.18], [4.1, 5.64, 12.19], [-0.49, 5.32, 12.27], [1.74, 5.74, 12.34], [7.93, 1.37, 12.34], [2.08, 3.5, 12.42], [0.86, 7.94, 12.5], [0.86, 0.82, 12.51], [4.45, 3.42, 12.58], [3.95, 8.74, 13.92], [7.54, 4.51, 14.0], [-2.35, 6.8, 14.01], [3.83, 1.87, 14.14], [4.64, 6.56, 14.24], [1.55, 2.19, 14.24], [-0.74, 2.5, 14.33], [2.35, 6.32, 14.46], [1.74, 8.61, 14.48], [5.33, 4.38, 14.56], [7.93, 0.96, 15.89], [2.24, 3.55, 15.97], [-0.86, 5.19, 15.98], [1.01, 0.88, 16.06], [-1.74, 7.38, 16.13], [4.45, 3.01, 16.13], [0.49, 7.81, 16.2], [5.18, 7.49, 16.29], [5.7, 1.11, 16.3], [1.35, 5.61, 16.37], [5.45, 4.3, 17.71], [1.35, 2.32, 17.79], [8.27, 2.14, 17.8], [2.6, 6.7, 17.93], [4.64, 0.0, 18.03], [-1.55, 4.38, 18.03], [3.58, 2.05, 18.12], [-2.08, 6.61, 18.25], [4.83, 6.43, 18.26], [0.74, 4.45, 18.35], [4.84, 3.14, 19.7], [0.49, 7.65, 19.78], [1.03, 1.28, 19.81], [5.71, 0.93, 19.87], [7.94, 1.38, 19.94], [1.73, 5.73, 19.94], [5.19, 7.88, 19.99], [7.05, 3.58, 20.12], [3.94, 5.19, 20.08], [-1.74, 7.81, 20.15], [0.87, 4.35, 21.54], [4.48, 0.13, 21.64], [3.82, 2.4, 21.6], [6.93, 6.26, 21.75], [1.54, 2.2, 21.91], [4.61, 6.55, 21.84], [2.35, 6.86, 21.92], [8.52, 1.92, 22.1], [-1.36, 4.22, 22.17], [2.26, 0.01, 22.24], [1.77, 5.31, 23.51], [5.33, 7.9, 23.55], [5.35, 0.76, 23.66], [4.12, 5.17, 23.54], [4.45, 2.96, 23.71], [-1.77, 7.35, 23.6], [6.69, 3.41, 23.87], [2.06, 3.09, 23.97], [-0.46, 5.57, 23.87], [7.5, 1.19, 23.95], [2.51, 0.38, 45.49], [4.15, 8.61, 45.48], [-1.31, 4.5, 44.67], [1.79, 2.31, 44.23], [7.82, 1.02, 44.3], [-1.16, 7.97, 44.3], [6.43, 2.31, 44.64], [0.24, 0.13, 44.24], [7.13, 0.29, 42.79], [-0.54, 2.46, 43.04], [-0.45, 8.71, 42.79], [-2.08, 6.55, 43.04], [0.24, 0.12, 41.48], [6.42, 2.31, 41.42], [3.39, 1.25, 41.51], [0.17, 3.35, 41.52], [1.79, 2.31, 41.63], [-1.29, 4.52, 41.37], [2.53, 0.19, 40.01], [-2.11, 6.74, 40.1], [7.25, 0.04, 40.0], [-0.52, 2.27, 40.12], [-1.31, 4.49, 38.64], [1.79, 2.3, 38.63], [7.93, 1.15, 38.64], [-1.3, 7.8, 38.62], [6.43, 2.31, 38.73], [0.26, 0.16, 38.57], [7.2, 0.17, 37.18], [-0.57, 2.36, 37.2], [2.6, 0.07, 37.16], [-2.08, 6.67, 37.23], [0.23, 0.11, 35.77], [6.41, 2.3, 35.75], [3.31, 1.2, 35.76], [0.2, 3.36, 35.81], [1.78, 2.31, 35.85], [-1.26, 4.55, 35.72], [2.57, 0.16, 34.34], [-2.09, 6.72, 34.35], [7.23, 0.09, 34.29], [-0.55, 2.31, 34.37], [-1.32, 4.48, 32.87], [1.78, 2.28, 32.82], [8.0, 1.23, 32.92], [-1.33, 7.73, 32.9], [6.42, 2.32, 32.9], [0.3, 0.18, 32.89], [7.25, 0.13, 31.45], [-0.51, 2.34, 31.51], [-0.45, 8.8, 31.41], [-2.11, 6.69, 31.54], [0.27, 0.11, 30.1], [6.41, 2.37, 30.16], [3.32, 1.11, 29.96], [0.17, 3.33, 29.86], [1.78, 2.29, 30.03], [-1.24, 4.56, 30.07], [-0.29, 8.78, 28.61], [-2.07, 6.76, 28.75], [4.24, 8.71, 26.25], [8.49, 2.12, 28.84], [-1.36, 4.56, 26.11], [1.85, 2.56, 26.42], [8.2, 1.31, 27.03], [-1.46, 7.65, 27.35], [6.5, 2.34, 27.18], [0.65, 0.52, 27.31], [-0.47, 2.22, 25.63], [-2.26, 6.96, 25.85], [5.61, 4.76, 45.49], [1.05, 4.23, 45.48], [4.88, 0.13, 44.67], [4.88, 6.68, 44.23], [1.64, 5.39, 44.3], [5.02, 3.6, 44.3], [0.24, 6.68, 44.64], [3.33, 4.51, 44.24], [0.95, 4.66, 42.79], [2.55, 6.83, 43.04], [5.73, 4.33, 42.79], [4.11, 2.17, 43.04], [3.33, 4.5, 41.48], [0.23, 6.68, 41.42], [6.48, 5.63, 41.5], [3.26, 7.73, 41.53], [4.88, 6.69, 41.63], [4.9, 0.14, 41.36], [5.62, 4.57, 40.02], [4.08, 2.36, 40.1], [1.06, 4.42, 39.99], [2.57, 6.65, 40.11], [4.87, 0.12, 38.63], [4.88, 6.67, 38.61], [1.76, 5.55, 38.64], [4.88, 3.42, 38.62], [0.24, 6.69, 38.72], [3.35, 4.53, 38.57], [1.0, 4.55, 37.17], [2.54, 6.73, 37.2], [5.7, 4.44, 37.16], [4.11, 2.3, 37.23], [3.33, 4.49, 35.77], [0.23, 6.68, 35.76], [6.42, 5.56, 35.76], [3.3, 7.74, 35.75], [4.88, 6.69, 35.82], [4.91, 0.18, 35.73], [5.67, 4.52, 34.34], [4.08, 2.36, 34.34], [1.05, 4.42, 34.28], [2.55, 6.68, 34.37], [4.87, 0.13, 32.94], [4.89, 6.67, 32.95], [1.72, 5.49, 32.93], [4.83, 3.37, 32.89], [0.25, 6.68, 32.97], [3.38, 4.6, 32.88], [1.06, 4.53, 31.42], [2.5, 6.73, 31.47], [5.64, 4.5, 31.41], [4.07, 2.34, 31.53], [3.3, 4.48, 30.02], [0.18, 6.64, 30.04], [6.37, 5.53, 29.97], [3.26, 7.71, 30.23], [4.85, 6.74, 30.0], [5.09, 0.3, 29.99], [5.77, 4.51, 28.57], [4.14, 2.35, 28.69], [0.94, 4.31, 28.27], [2.46, 6.84, 28.62], [4.85, 0.07, 26.45], [4.62, 6.46, 25.52], [1.87, 5.71, 27.32], [4.88, 3.27, 27.37], [0.13, 6.67, 27.15], [3.46, 4.63, 27.18], [2.16, 6.28, 25.6], [4.15, 2.43, 25.89]], "largest_force_eV_per_A": 0.014}, "notes_on_the_results": {"warnings": ["In the slab of BaSrTi₂O₆, the elements' potentials have shifted from the bulk's by amounts that differ by 0.32 eV, and their mean places its edges.", "BaSrTi₂O₆'s bare levels, and so the dipole, are those of its partly filled plane, and may be far from a real surface's. So may the line-up, where the crystals hardly bond.", "The joined cell has rearranged, moving an atom of O in BaSrTi₂O₆ by 2.3 Å, and another search could end elsewhere.", "The crystals have begun to react or mix, and the values include that. These atoms have lost at least half of their shortest bonds to their own crystal, and are bonded to the other: 1 O of BaSrTi₂O₆ (from Ti to Gd) and 1 Sr of BaSrTi₂O₆ (from O to O).", "The 4f electrons of Gd are held in the core, as for a trivalent atom. The earlier builds, which ran the first relaxations and any first HSE06 run, had pslibrary's PAW files with an added f projector that was set by agreement with VASP.", "The film is thin, and has vacuum above it, so one under an electrode could keep more polarisation. Where the cell is wide enough, it may have lost its field by splitting into columns that are polarised in opposite directions, in a pattern that depends on the cell and can differ between the joined cell and the film alone. The comparison with measurements had nearly rigid films, and doesn't test a freed one.", "The pairs of endings were ranked with nearly rigid films, and another could come first if its film were freed too. The standard errors don't allow for that, or for a tie."]}, "run_times": ["structure search with the learned potential PET-MAD and D3 (240 atoms): 1,262 s on 16 vCPUs (AMD EPYC).", "r²SCAN+rVV10 potentials and edges of a bulk crystal in our DFT code (40 atoms): 15 s on 16 vCPUs (AMD EPYC).", "HSE06 band edges of a bulk crystal in our DFT code (40 atoms): 206 s on 60 vCPUs (AMD EPYC).", "r²SCAN+rVV10 potentials and edges of a bulk crystal in our DFT code (10 atoms): 10 s on 16 vCPUs (AMD EPYC).", "HSE06 band edges of a bulk crystal in our DFT code (10 atoms): 11 s on 16 vCPUs (AMD EPYC).", "r²SCAN+rVV10 relaxation of a slab in our DFT code, 7 runs (100 to 240 atoms): 241 to 7,344 s each on 16 vCPUs (AMD EPYC, Intel Xeon).", "r²SCAN+rVV10 single point of a slab in our DFT code, 2 runs (240 atoms): 1,502 to 1,576 s each on 60 vCPUs (Intel Xeon).", "r²SCAN+rVV10 single point of a slab in our DFT code, 2 runs (100 atoms): 249 to 264 s each on 16 vCPUs (AMD EPYC).", "r²SCAN+rVV10 relaxation of a slab in our DFT code (140 atoms): 114 s on 16 vCPUs (AMD EPYC).", "r²SCAN+rVV10 single point of a slab in our DFT code (140 atoms): 183 s on 16 vCPUs (AMD EPYC).", "r²SCAN+rVV10 single point of a slab in our DFT code, 2 runs (240 atoms): 346 to 512 s each on 32 vCPUs (Intel Xeon).", "r²SCAN+rVV10 single point of a slab in our DFT code, 3 runs (100 to 140 atoms): 132 to 521 s each on 16 vCPUs (AMD EPYC, Intel Xeon).", "potentials and band edges of a bulk crystal in our DFT code, in r²SCAN+rVV10, 2 runs (10 to 40 atoms): 7 to 9 s each on 16 vCPUs (AMD EPYC).", "r²SCAN+rVV10 relaxation of a slab in our DFT code, by its own optimiser, 2 runs (140 to 240 atoms): 93 to 352 s each on 32 vCPUs (AMD EPYC, Intel Xeon).", "HSE06 band edges of Gd₂O₃, at listed points and over the zone, in our DFT code (40 atoms): 57 s on 16 vCPUs (Intel Xeon).", "HSE06 band edges of BaSrTi₂O₆, at listed points and over the zone, in our DFT code (10 atoms): 16 s on 16 vCPUs (AMD EPYC)."]}